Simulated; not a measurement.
{"series": "Adsorption of SiCl4 on H-ended (100) faces", "what_changes": "the semiconductor", "about": "These values are gathered from the members' own records, and the series may have further members that aren't given here. A pair of members is compared in the methods that have both. The methods disagree on it if two put it in opposite orders, each by more than any stated margin, and it's otherwise too close to tell if one is within that margin. Signs are counted likewise. A percentage is null where the mean size is within the margin. Agreement between methods doesn't show that they're right.", "quantities": [{"quantity": "adsorption energy, in eV", "methods_and_checks": ["Plane-wave PAW DFT, with one adsorbate in a periodic slab's cell. A learned potential proposed the poses, r²SCAN+rVV10 relaxed the best, and the other functionals took its lowest structure, which they relaxed again on metals and left as it was elsewhere, so another form may be lower in them. Each value is for the lowest structure found in which the adsorbate stays whole, counted from the clean slab and the free adsorbate, and is negative for binding. A member that reacted in every start, or in effect in its lowest structure, is missing. Reactions weren't searched for and no barrier was calculated, so a member with no remark on a lower product may be only metastable too. Members can also differ in their cell, as each one's coverage shows, and unlike surfaces in their slab's thickness and in how fully they're ended."], "members": [{"member": "diamond(100)-(2×1), with one H on each dimer atom", "note": "1.0 per nm²; no bond to the surface; its class is unchecked against measurements", "r²SCAN+rVV10": -0.35, "rev-vdW-DF2": -0.3, "RPBE-D3": -0.33, "HSE06-D3": -0.41, "ωB97M-V": -0.42}, {"member": "Si(100)-(2×1), with one H on each dimer atom", "note": "0.8 per nm²; no bond to the surface; its class is unchecked against measurements", "r²SCAN+rVV10": -0.3, "rev-vdW-DF2": -0.3, "RPBE-D3": -0.29, "HSE06-D3": -0.46, "ωB97M-V": -0.4}, {"member": "Si₀.₅Ge₀.₅(100)-(2×1), with one H on each dimer atom", "note": "0.8 per nm²; no bond to the surface; its class is unchecked against measurements", "r²SCAN+rVV10": -0.32, "rev-vdW-DF2": -0.3, "RPBE-D3": -0.31, "HSE06-D3": -0.49, "ωB97M-V": -0.43}, {"member": "Ge(100)-(2×1), with one H on each dimer atom", "note": "0.8 per nm²; no bond to the surface; its class is unchecked against measurements", "r²SCAN+rVV10": -0.34, "rev-vdW-DF2": -0.29, "RPBE-D3": -0.32, "HSE06-D3": -0.5, "ωB97M-V": -0.44}, {"member": "GaAs(100)-(2×2), ending in As dimers with one H each", "note": "0.8 per nm²; no bond to the surface; its class is unchecked against measurements", "r²SCAN+rVV10": -0.41, "rev-vdW-DF2": -0.35, "RPBE-D3": -0.42, "HSE06-D3": -0.62, "ωB97M-V": -0.52}, {"member": "InP(100)-(2×2), ending in P dimers with one H each", "note": "0.7 per nm²; no bond to the surface; the search also met a lower product of a reaction, at -0.77 eV in r²SCAN+rVV10; its class is unchecked against measurements", "r²SCAN+rVV10": -0.48, "rev-vdW-DF2": -0.42, "RPBE-D3": -0.47, "HSE06-D3": -0.67, "ωB97M-V": -0.59}], "agreement": {"margin": 0.05, "all methods": {"on_each_member's_sign": {"agree": 6, "disagree": 0}, "on_each_pair's_order": {"agree": 5, "disagree": 0, "too_close_to_tell": 10}}, "rev-vdW-DF2 against r²SCAN+rVV10": {"on_each_member's_sign": {"agree": 6, "disagree": 0}, "on_each_pair's_order": {"agree": 6, "disagree": 0, "too_close_to_tell": 9}, "mean_difference": 0.04, "mean_absolute_difference_as_percent_of_the_mean_size": 10.9, "mean_absolute_difference_in_changes_between_members_as_percent_of_their_mean_size": 35.6}, "RPBE-D3 against r²SCAN+rVV10": {"on_each_member's_sign": {"agree": 6, "disagree": 0}, "on_each_pair's_order": {"agree": 8, "disagree": 0, "too_close_to_tell": 7}, "mean_difference": 0.01, "mean_absolute_difference_as_percent_of_the_mean_size": 3.6, "mean_absolute_difference_in_changes_between_members_as_percent_of_their_mean_size": 15.3}, "HSE06-D3 against r²SCAN+rVV10": {"on_each_member's_sign": {"agree": 6, "disagree": 0}, "on_each_pair's_order": {"agree": 8, "disagree": 0, "too_close_to_tell": 7}, "mean_difference": -0.158, "mean_absolute_difference_as_percent_of_the_mean_size": 43.2, "mean_absolute_difference_in_changes_between_members_as_percent_of_their_mean_size": 72.0}, "ωB97M-V against r²SCAN+rVV10": {"on_each_member's_sign": {"agree": 6, "disagree": 0}, "on_each_pair's_order": {"agree": 9, "disagree": 0, "too_close_to_tell": 6}, "mean_difference": -0.1, "mean_absolute_difference_as_percent_of_the_mean_size": 27.3, "mean_absolute_difference_in_changes_between_members_as_percent_of_their_mean_size": 20.3}}}]}